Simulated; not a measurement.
{"formula": "RaAgF4", "space_group": "I4/mcm", "property": "magnetic ground state among collinear orders", "method": {"name": "r²SCAN", "program": "dft", "known_error": "On insulators without a U in our tests, it told rightly whether a magnet has a net moment or is an antiferromagnet in 124 of 135, missed measured ordered moments by 0.4 μB on average, and gave an order to 9 of 22 that really have none."}, "notes": ["The moments are spins alone, and a site's is that within a sphere whose radius is about 0.4 of its atom's shortest bond.", "The values with spin–orbit coupling rest on a further run, with no atom moved and the spins started along c. All the others leave it out.", "Nearly all the compounds of Ra from which the hull is built are copies of like elements' compounds, so a missing competing phase is likelier than usual."], "caution": "Some of these results are doubtful; see the notes after them.", "values": {"magnetic_order": "antiferromagnetic", "kind_of_order_is_decided_in_this_method": true, "net_moment_μB_per_formula_unit": 0.0, "site_moments_μB": {"Ag": [0.57, -0.57], "F": [0.1, -0.1]}, "with_spin_orbit": {"sizes_of_spin_moments_μB": {"Ag": 0.56}}, "without_it_on_the_same_k_points": {"sizes_of_spin_moments_μB": {"Ag": 0.57}}, "list_of_orders": [{"order": "the ground state's order (spins opposed in none of the Ag–Ag pairs at 4.41 Å and all at 5.82 Å)", "energy_meV_per_magnetic_atom": -1.7}, {"order": "spins opposed in all of the Ag–Ag pairs at 4.41 Å and none at 5.82 Å", "energy_meV_per_magnetic_atom": -1.5}, {"order": "spins opposed in half of the Ag–Ag pairs at 4.41 Å and all at 5.82 Å", "energy_meV_per_magnetic_atom": -1.3}, {"order": "spins opposed in half of the Ag–Ag pairs at 4.41 Å and none at 5.82 Å", "energy_meV_per_magnetic_atom": -1.3}, {"order": "parallel spins", "energy_meV_per_magnetic_atom": 0}]}, "structure": {"cell": {"a": 6.242, "c": 11.637}, "sites": [["Ag", "4d", 0, 0.5, 0], ["Ra", "4a", 0, 0, 0.25], ["F", "16l", 0.1713, 0.6713, 0.1234]], "relaxed_in": "r²SCAN", "starting_structure": "a guess, made by putting other elements into another crystal's structure, with its cell estimated from like compounds, by learned potentials and a fit to DFT's volumes"}, "ground_state": {"method": "r²SCAN", "program": "dft", "energy_above_hull_meV_per_atom": 8}, "notes_on_the_results": {"notes": ["By their coarse meshes of k-points, the list's energies can be several meV off.", "Spins are parallel out to 4.41 Å, and opposed in all of the Ag–Ag pairs at 5.82 Å and in none at 6.24 Å. The spins form alternating (001) layers, 5.8 Å apart.", "This is the lowest state found from eight collinear starts. The list's distances and energies, per Ag, are from rougher runs with fewer k-points, on the structure relaxed from parallel spins. With the full k-points, and relaxed only where that promised a gain, this state lies 1.7 meV per Ag below parallel spins. Relaxing this order promised next to no gain, so its structure is the one to which the parallel start relaxed. The list leaves out further states, from −1.0 up.", "Without a U, the gap in r²SCAN of a compound with moments on an open d shell can be several times too narrow."]}}